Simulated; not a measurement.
{"formula": "Fr4PtO4", "space_group": "I4/m", "property": "Bader charges", "method": {"name": "r²SCAN+rVV10, with Bader's analysis of the density", "program": "our DFT code", "known_error": "In our tests on over 100 crystals, our DFT code's and VASP's mean charges of an element differed by 0.01 e in the median, and by about 0.3 e at most, in perchlorates, where our DFT code's match a calculation with all the electrons."}, "notes": ["A Bader charge is not an oxidation state: in a salt it's usually smaller, and in an alloy it also counts how the atoms share the space.", "Our own script averages the atoms' charges, and gives any maximum of the density on a bond between two like atoms of a non-metal or metalloid to those atoms.", "Electrons between the atoms, as in an electride, count as an atom's unless the density has a maximum there.", "The values leave out spin–orbit coupling.", "The remaining notes are on the crystal's structure and ground state.", "Nearly all the compounds of Fr from which the hull is built are copies of like elements' compounds, so a missing competing phase is likelier than usual.", "Without a U, r²SCAN+rVV10 can turn an insulating oxide or halide with moments into a metal.", "The magnetic orders were compared without spin–orbit coupling, which is strong on Pt, and can change which is lowest.", "r²SCAN+rVV10 can give a metal moments that are too large, or that the real one lacks, and can choose the wrong order."], "caution": "The crystal's structure or ground state is in some doubt; see the notes after the results.", "structure": {"cell": {"a": 8.778, "c": 5.918}, "sites": [["Fr", "8h", 0.2031, 0.3963, 0], ["Pt", "2a", 0, 0, 0], ["O", "8h", 0.068, 0.789, 0]], "relaxed_in": "r²SCAN+rVV10", "starting_structure": "a guess, made by putting other elements into another crystal's structure, with its cell estimated from like compounds, by learned potentials and a fit to DFT's volumes"}, "values": {"mean_charges_e": {"Fr": 0.83, "Pt": 1.15, "O": -1.12}, "mean_basin_volumes_Å3": {"Fr": 36.3, "Pt": 21.7, "O": 15.2}}, "ground_state": {"method": "r²SCAN+rVV10", "program": "our DFT code", "energy_above_hull_meV_per_atom": 0, "magnetic_order": "ferromagnetic", "kind_of_order_is_decided_in_this_method": false}, "notes_on_the_results": {"notes": ["The remaining notes are on the crystal's structure and ground state.", "The magnetic order is undecided, since the lowest states are too close to rank with confidence.", "The Pt ions lie on a symmetry axis and, by a rough count from the net moment, may have their d level partly filled. Uniform strains that split it led to no clearly lower state, but no run started from a Jahn–Teller distortion that alternates from ion to ion. So r²SCAN+rVV10 could have missed a gap that needs such a distortion, or an order of the orbitals or charges.", "Spin–orbit coupling takes the ground state's density of states at the Fermi level from 0.36 to 0.44 per eV per atom."]}, "run_times": {"this_property": ["Our DFT code, r²SCAN+rVV10 single point with Bader charges (9 atoms, 384 k-points, spin-polarised): 53 s on 16 vCPUs (Intel Xeon)."]}}